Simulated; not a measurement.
{"title": "Diffusion of Ag through Nb₄N₃, as an interstitial", "series": ["Ag in conducting nitrides, between the sites", "Guests in Nb₄N₃, between the sites"], "method": "Plane-wave PAW DFT in our DFT code, in a neutral periodic cell of the ideal crystal, of fixed size, at 0 K, with no zero-point energy or spin–orbit coupling. The learned potentials PET-MAD-S 1.6 and PET-OMat-S 1.0 proposed starting structures, and give none of the values. r²SCAN relaxed them with quicker settings: a 2×2×2 k-mesh, a smearing of 0.2 eV, coarser grids, larger cores for a host's late metals, and plane waves that fade out around 390 eV. r²SCAN's energies are single points at those structures, on a 6×6×6 mesh (interpolated from a coarser one) with that cutoff at 510 eV and a search for lower electronic and magnetic states, and are extrapolated from a smearing of 0.1 eV to none. PBEsol, RPBE and optB86b-vdW gave single points on the coarse mesh, with spin only where r²SCAN has moments and with those structures stretched to each one's own lattice, and take r²SCAN's correction for the mesh. HSE06 did likewise at r²SCAN's lattice, for r²SCAN's lowest form and highest saddle alone, though a hybrid on so coarse a mesh is unreliable in a conductor.", "search": "As the barrier was high, each potential first led a narrow search of its own. Since a low form had been set aside, a wider search let a displaced atom go about 6.1 Å from the guest, in place of 4.7. That one is kept, and with the quicker settings its highest saddle lay 0.73 eV lower in r²SCAN. In it the potential found 23 forms and tried 86 paths between them. Over all the searches, r²SCAN made 47 relaxations, screened the saddles that could matter by single points, and made 25 climbing-image elastic bands, from bent starts. No saddle's vibrations were calculated. The search lets the guest push out a host atom that stays near, but adds no other defect to the ideal crystal. This is diffusion through the perfect lattice, while in a real film grain boundaries are often much faster.", "definitions": "The migration barrier is the highest saddle of the lowest path found on which the guest can travel without end, over the defect's lowest form. The highest saddle over the guest's own element is the solution energy plus the barrier. The guest comes from face-centred cubic Ag. A relaxation volume is by how much the defect would swell the crystal at a fixed shape (which the bulk modulus also assumes), and directions are on the conventional cell's three axes.", "known_errors": "Interstitials' barriers in compounds haven't been checked against measurements. In tests, a final mesh 1.6 times as dense moved 9 barriers by 0.01 eV on average (0.4% of their size, and 0.03 eV at most), and 21 vacancies' formation energies by 0.03 eV on average (1.4% of their size, and 0.13 eV at most). Cells of twice the size moved 14 barriers by 0.09 eV on average (3.0% of their size, and 0.39 eV at most), and 12 vacancies' formation energies by 0.07 eV on average (2.3% of their size, and 0.29 eV at most). VASP in our DFT code's place moved 7 barriers by 0.01 eV on average (0.3% of their size, and 0.02 eV at most), and 4 vacancies' formation energies by 0.01 eV on average (0.3% of their size, and 0.02 eV at most). The search can miss a lower path or form. Of 53 routes that a test searched again, twice as hard and with other potentials, 4 ended with a saddle or a resting form over 0.1 eV lower, and 2 with one that much higher, by up to 23% of the barrier. ", "host": {"name": "Nb₄N₃", "structure": "Nb₄N₃ type, which is rock salt with ordered vacancies on a quarter of the nitrogen sites", "space_group": "I4/mmm (139)", "r²SCAN lattice constants, Å": [4.396, 4.396, 8.615], "r²SCAN bulk modulus, GPa": 299, "supercell": "112 sites, at least 12.31 Å from their images", "formation energy, eV per atom": {"r²SCAN": -1.13, "PBEsol": -1.17, "RPBE": -0.84, "optB86b-vdW": -1.16}, "r²SCAN mean Bader charges, e": {"Nb": 1.36, "N": -1.82}, "r²SCAN chemical potentials, in eV from the pure elements'": {"Nb-rich (where N vacancies cost nothing)": {"Nb": -0.1, "N": -2.51}, "N-rich (where Nb vacancies cost nothing)": {"Nb": -1.73, "N": -0.34}}}, "values": {"migration barrier, eV": {"r²SCAN": 3.17, "PBEsol": 3.47, "RPBE": 3.08, "optB86b-vdW": 3.39, "HSE06": 3.04}, "solution energy, eV": {"r²SCAN": 6.01, "PBEsol": 5.63, "RPBE": 5.78, "optB86b-vdW": 5.56}, "highest saddle over the guest's own element, eV": {"r²SCAN": 9.18, "PBEsol": 9.1, "RPBE": 8.86, "optB86b-vdW": 8.95}, "directions": "That barrier is for travel within the (0 0 1) plane or any equivalent.", "migration barrier in all three dimensions (an upper bound), eV": {"r²SCAN": 4.08, "PBEsol": 4.23, "RPBE": 3.76, "optB86b-vdW": 4.13}, "agreement": "r²SCAN, PBEsol, RPBE and optB86b-vdW put the migration barrier from 3.08 to 3.47 eV, a spread of 12% of r²SCAN's value."}, "rates": {"about": "Each is log₁₀ of a rate in s⁻¹, as ν exp(−E/kT) with that functional's energy. ν is 3.4 THz, the frequency in a sine-shaped well of the limiting hop's r²SCAN height, length and mass. That leaves out the entropy and the number of equivalent hops, which can add two or more decades, and an error of 0.1 eV is 0.75 decades at 400 °C.", "one interstitial's passages over the highest saddle": {"100 °C": {"r²SCAN": -30.3, "PBEsol": -34.3, "RPBE": -29.1, "optB86b-vdW": -33.2}, "400 °C": {"r²SCAN": -11.2, "PBEsol": -13.4, "RPBE": -10.5, "optB86b-vdW": -12.8}, "800 °C": {"r²SCAN": -2.4, "PBEsol": -3.8, "RPBE": -1.9, "optB86b-vdW": -3.4}}}, "the lowest form, in r²SCAN": {"form": "The guest lies off the sites, 2.08 Å from the nearest.", "guest's nearest atoms' distances, Å": {"Nb": [2.44, 2.44, 2.49, 2.49, 2.49, 2.49], "N": [3.08, 3.08, 3.08, 3.08, 3.08, 3.08, 3.08, 3.08, 3.11, 3.11, 3.11, 3.12]}, "guest's Bader charge, e": -0.86, "guest's Bader volume, Å³": 16.3, "guest's moment, μB": 0.0, "relaxation volume, Å³": 16.6, "atoms around the guest (x y z from it, Å)": "Nb 0.00 0.01 2.44; Nb 0.00 -0.01 -2.44; Nb 2.49 0.00 0.00; Nb 0.00 2.49 0.00; Nb 0.00 -2.49 0.00; Nb -2.49 0.00 0.00; N 2.20 0.00 2.15; N 0.00 2.21 2.15; N 2.20 0.00 -2.15; N 0.00 -2.21 -2.15; N -2.21 0.00 2.15; N 0.00 -2.21 2.15; N 0.00 2.21 -2.15; N -2.21 0.00 -2.15; N 2.20 2.20 0.00; N 2.20 -2.20 0.00; N -2.20 2.20 0.00; N -2.20 -2.20 0.00"}, "the highest saddle, in r²SCAN": {"on a hop in which": "the guest moves 2.95 Å", "guest's nearest atoms' distances, Å": {"Nb": [2.31, 2.31, 2.65, 2.66, 2.85, 2.86], "N": [2.49, 2.55, 2.93]}, "guest's Bader charge, e": -0.72, "guest's Bader volume, Å³": 16.8, "guest's moment, μB": 0.0, "relaxation volume, Å³": 21.9, "atoms around the guest (x y z from it, Å)": "Nb 1.74 -0.33 -1.49; Nb -1.65 -0.54 1.53; N -1.15 1.92 1.08; N 1.13 1.96 -1.17; Nb 1.13 2.13 1.10; Nb -1.16 2.11 -1.14; Nb 1.06 -2.40 1.10; Nb -1.10 -2.40 -1.09; N 1.14 -2.45 -1.14; N -1.19 -2.55 1.09; Nb 1.06 -0.30 3.14; Nb -1.10 -0.24 -3.17; Nb 3.26 -0.24 1.05"}, "path": {"about": "Energies here are r²SCAN's with the quicker settings, over form A, which is the lowest with the final ones. These hops can be repeated without end, and each round advances the guest by 4.4 Å along [1 0 0] on average.", "forms": {"A": {"energy, eV": 0.0, "form": "The guest lies off the sites, 2.08 Å from the nearest."}, "B": {"energy, eV": 1.06, "form": "The guest lies off the sites, 2.04 Å from the nearest. Empty or shared site: N (3.0 Å from the guest). An atom of N (5.2 Å from the guest) lies off the sites, 2.14 Å from an atom of Nb."}, "C": {"energy, eV": 1.72, "form": "The guest is on a site of N, 0.06 Å from its centre. An atom of N (3.1 Å from the guest) lies off the sites, 2.14 Å from an atom of Nb."}}, "hops": [{"from": "A", "to": "B", "in which": "an atom of N moves 3.09 Å", "top, eV": 3.25}, {"from": "B", "to": "C", "in which": "the guest moves 2.95 Å", "top, eV": 3.29}, {"from": "C", "to": "B", "in which": "the guest moves 2.95 Å", "top, eV": 3.29}, {"from": "B", "to": "A", "in which": "an atom of N moves 3.09 Å", "top, eV": 3.25}]}, "run_times": ["r²SCAN relaxation of the perfect supercell, in our DFT code (112 atoms): 61 s on 16 vCPUs (AMD EPYC).", "r²SCAN single points at the full cutoff, on the fine mesh with a search for lower electronic states, and on the coarse mesh, in our DFT code (112 atoms): 877 s on 16 vCPUs (AMD EPYC).", "single points in PBEsol, RPBE, optB86b-vdW, in our DFT code (112 atoms): 143 s on 8 vCPUs (AMD EPYC).", "relaxations of a reference crystal or molecule in each functional, in our DFT code, 8 runs (1 to 7 atoms): 7 to 106 s each on 8 vCPUs (AMD EPYC).", "a search for forms and paths with the learned potential PET-OMat-S 1.0, which only proposes structures, 2 runs (113 atoms): 793 to 1,012 s each on 8 vCPUs (AMD EPYC, Intel Xeon).", "a stretch of the search for the lowest path, which is many r²SCAN relaxations and elastic bands, in our DFT code, 8 runs (113 atoms): 108 to 3,473 s each on 16 vCPUs (AMD EPYC, Intel Xeon).", "a search for forms and paths with the learned potential PET-MAD-S 1.6, which only proposes structures (113 atoms): 1,304 s on 8 vCPUs (Intel Xeon).", "a stretch of the search for the lowest path, which is many r²SCAN relaxations and elastic bands, in our DFT code (113 atoms): 182 s on one H100.", "r²SCAN single points at the full cutoff, on the fine mesh with a search for lower electronic states, and on the coarse mesh, in our DFT code, 4 runs (113 atoms): 43 to 45 s each on one H100.", "single points in PBEsol, RPBE, optB86b-vdW, in our DFT code (113 atoms): 22 s on one H100.", "single points in HSE06, in our DFT code (113 atoms): 45 s on one H100."]}